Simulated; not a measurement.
{"material": "R-3m RbSmS₂(10-14) on Pca2₁ ZrO₂(110)", "family": "junctions of semiconductors and insulators", "design": {"substrate": "ZrO2 Pca2_1", "film": "RbSmS2", "fit": 1}, "method": "One abrupt interface between two stoichiometric slabs in vacuum, at 0 K, with the film strained to the substrate. Indices are on the axes of each space group's standard setting. Each crystal was relaxed beforehand in r²SCAN+rVV10 in VASP. The learned potential PET-MAD ranked its faces and endings, and with D3 chose the arrangement, and but for magnetic metals and some other magnets set the film's thinning and inner displacements and each slab's far face, which DFT holds as they are. r²SCAN+rVV10 in our DFT code (PAW, 480 eV, dipole correction) relaxed up to 6 Å on each side of the interface, and the same atoms of each slab alone, for up to three pairs of endings. The values are those of the pair with the highest work of separation less the cost of its two cuts, which is the potential's less what the bare slabs gain in DFT. Band edges are those of the unstrained bulk crystals in HSE06, plus any spin–orbit shift from r²SCAN in VASP, lined up by the atoms' potentials in each slab's middle, and followed to the interface along any field there.", "check_against_measurements": {"summary": "The valence offsets were compared with published measurements on 103 pairs, whatever face was measured, and the conduction offsets on 40, many of them derived from measured gaps. They were 0.91 and 0.93 eV off (root mean square). Half of the valence offsets were within 0.38 eV, but 19 missed by over 1 eV, and the worst by 3.9 eV. Sorted afterwards, those with a face that is said to be made neutral by a partly filled plane, or with a warning of a field, did no better than predicting no change, and those with a gap of over 6 eV were about 1.2 eV off. The work and the dipole are unchecked. About a fifth of the library was added after this comparison: most of its magnets, ordered alloys and semimetals, every crystal of over 24 atoms, and those with Pr, Nd or a noble gas.", "properties": {"valence offset": {"bar": "missed, with a mean error in a change of 0.92 eV, against a bar of 0.35 and 1.76 for predicting no change", "least_change_taken_as_resolved": "0.95 eV"}, "conduction offset": {"bar": "missed, with a mean error in a change of 0.70 eV, against a bar of 0.35 and 1.42 for predicting no change", "least_change_taken_as_resolved": "0.95 eV"}}}, "known_limit": "Where our DFT code holds a lanthanide's 4f shell in the core, it uses pslibrary's PAW files with an added f projector. That projector was set by agreement with VASP, so a repeat in VASP isn't wholly independent.", "warnings": ["The 4f electrons of Sm are held in the core, as for a trivalent atom, by pslibrary's PAW files with an added f projector that was set by agreement with VASP.", "Nothing tests how far the two crystals would react in time, or whether this interface could be grown. Other faces, endings or oxygen contents can give very different values."], "substrate": {"formula": "ZrO2", "space_group": "Pca2_1", "lattice_lengths_A": [5.272, 5.064, 5.085], "face": "(110)", "cells_in_the_ending": 1, "outer_planes_before_relaxing": "ZrO₃, Zr at 0.4 Å, O at 0.9 Å, O at 1.3 Å", "on_the_relaxed_bare_face": "each element's outermost atom lies at a depth of 0.0 Å for O and 0.4 Å for Zr", "hse06_gap_eV": 5.5, "r2scan_rvv10_gap_without_spin_orbit_coupling_eV": 4.39, "spin_orbit_coupling_included": true, "bare_ionisation_energy_eV": 6.95, "bare_electron_affinity_eV": 1.45}, "film": {"formula": "RbSmS2", "space_group": "R-3m", "lattice_lengths_A": [4.138, 4.138, 22.897], "face": "(10-14)", "cells_in_the_ending": 1, "outer_planes_before_relaxing": "RbSmS, S at 0.4 Å", "on_the_relaxed_bare_face": "each element's outermost atom lies at a depth of 0.0 Å for Rb, 0.0 Å for S and 0.4 Å for Sm", "note": "The lattice lengths are the unstrained crystal's, and the bare levels the strained film's.", "hse06_gap_eV": 3.09, "r2scan_rvv10_gap_without_spin_orbit_coupling_eV": 2.55, "spin_orbit_coupling_included": true, "bare_ionisation_energy_eV": 5.19, "bare_electron_affinity_eV": 2.1}, "fit": "3 cells of RbSmS₂(10-14) on 3 of ZrO₂(110), with [20-2-1] along [1-11], in 111.5 Å² and 252 atoms; the film is strained by +1.1% and −1.4% in the plane and +0.3% along its normal", "values": {"valence_offset_eV": 2.05, "conduction_offset_eV": -0.36, "work_of_separation_J_per_m2": 0.93, "shortest_distance_across_A": 2.22, "interface_dipole_eV": 0.29, "alignment": "straddling (type I), with the lower conduction edge in RbSmS₂ and the higher valence edge in RbSmS₂"}, "standard_errors": {}, "definitions": {"valence_offset_eV": "The film's valence edge less the substrate's.", "conduction_offset_eV": "The film's conduction edge less the substrate's.", "work_of_separation_J_per_m2": "The energy to part the interface into two relaxed slabs, with the film still strained.", "shortest_distance_across_A": "The shortest distance between an atom of the substrate and one of the film.", "interface_dipole_eV": "How far joining raises the film's levels against the substrate's, from where a common vacuum level puts them."}, "search": ["the learned potential PET-MAD, with D3's dispersion, relaxed 32 placings of 2 pairs of endings, and has a work of separation of 1.00 J/m² for this one", "ZrO₂ ends, before relaxing and in one cell of its face, in ZrO₃, Zr at 0.4 Å, O at 0.9 Å, O at 1.3 Å", "RbSmS₂ ends, before relaxing and in one cell of its face, in RbSmS, S at 0.4 Å", "the potential has no spin, and was given Y in place of Sm"], "other_endings": ["in the same DFT with ZrO₂ ending in O, Zr₂O at 0.6 Å, O₂ at 0.9 Å, ZrO₃ at 2.4 Å, which ranks 0.21 J/m² behind: valence offset +1.67 eV, conduction offset −0.74 eV, dipole −0.19 eV and work of separation 0.87 J/m², with a bare ionisation energy of 7.05 eV for ZrO₂ and Sm–O nearest across (its joined cell's furthest atom, of O, moved 1.80 Å; less sure, for a rearranged joined cell and the start of a reaction or of mixing)"], "bonding": "shortest distance across 2.22 Å (Sm–O, the film's atom first); contacts within 1.17 times their covalent radii and 0.7 Å of both atoms' shortest: Sm–O 4.5 per nm² at 2.22–2.97 Å, S–Zr 2.7 per nm² at 2.55–2.83 Å, Rb–O 2.7 per nm² at 2.73–3.26 Å, Rb–Zr 0.9 per nm² at 3.44 Å", "structure": {"cell_A": [[5.085, 7.31, 0.0], [-10.171, 7.31, 0.0], [0.0, 0.0, 48.0]], "symbols": "O O O Zr Zr O O Zr Zr O O O O O O Zr Zr O O Zr Zr O O O O O O Zr Zr O O Zr Zr O O O O O O Zr Zr O O Zr Zr O O O O O O Zr Zr O O Zr Zr O O O O O O Zr Zr O O Zr Zr O O O O O O Zr Zr O O Zr Zr O O O O O O Zr Zr O O Zr Zr O O O O O O Zr Zr O O Zr Zr O O O O O O Zr Zr O O Zr Zr O O O O O O Zr Zr O O Zr Zr O O O O O O Zr Zr O O Zr Zr O O O O O O Zr Zr O O Zr Zr O O O O O O Zr Zr O O Zr Zr O O O O O O Zr Zr O O Zr Zr O O O S Rb Sm S S Rb Sm S S Rb Sm S S Rb Sm S S Rb Sm S S Rb Sm S S Rb Sm S S Rb Sm S S Rb Sm S S Rb Sm S S Rb Sm S S Rb Sm S S Rb Sm S S Rb Sm S S Rb Sm S S Rb Sm S S Rb Sm S S Rb Sm S", "substrate_atoms": 180, "positions_from_the_learned_potential_A": [[-3.87, 10.67, 6.76], [-1.64, 7.77, 6.79], [-1.23, 10.57, 6.96], [-5.05, 12.26, 7.2], [-5.15, 8.89, 7.24], [-9.32, 6.87, 7.3], [-6.86, 5.37, 8.12], [-2.53, 10.69, 8.54], [-7.6, 7.21, 8.55], [-3.81, 9.0, 8.86], [-4.31, 11.87, 8.98], [-1.24, 8.93, 8.99], [-8.91, 6.86, 10.36], [-1.82, 11.28, 10.41], [-6.36, 6.76, 10.52], [-5.06, 8.57, 10.67], [-5.1, 12.4, 10.82], [-4.37, 10.41, 11.27], [-1.83, 8.9, 11.72], [-7.62, 6.93, 12.24], [-2.53, 10.71, 12.36], [-3.81, 12.56, 12.49], [-4.38, 8.01, 12.58], [-6.36, 5.11, 12.62], [-3.81, 10.39, 14.03], [-1.83, 7.49, 14.06], [-1.27, 10.25, 14.16], [-5.08, 12.11, 14.29], [-5.08, 8.57, 14.41], [-4.38, 13.91, 14.92], [-6.92, 5.1, 15.38], [-2.53, 10.44, 15.89], [-7.62, 6.9, 16.01], [-3.81, 8.76, 16.14], [-4.38, 11.51, 16.23], [-1.27, 8.62, 16.27], [-8.9, 6.58, 17.68], [-1.83, 11.0, 17.72], [-6.36, 6.45, 17.81], [-5.08, 8.3, 17.94], [-5.08, 12.08, 18.06], [-4.38, 10.11, 18.58], [-1.87, 8.57, 18.98], [-7.64, 6.61, 19.52], [-2.54, 10.38, 19.58], [-3.83, 12.28, 19.8], [-4.38, 7.69, 19.94], [-6.35, 4.79, 19.9], [-3.8, 10.12, 21.25], [-6.93, 6.87, 21.44], [-1.23, 9.89, 21.28], [-5.1, 11.74, 21.7], [-5.22, 8.08, 21.75], [-4.61, 13.66, 22.19], [-1.47, 11.87, 22.93], [-2.56, 10.01, 22.89], [-7.87, 6.23, 23.3], [-3.89, 8.47, 23.21], [-3.9, 11.52, 23.44], [-1.35, 8.37, 23.51], [1.22, 3.36, 6.76], [-6.73, 7.77, 6.79], [-6.32, 10.57, 6.96], [0.04, 4.95, 7.2], [-0.07, 1.58, 7.24], [0.86, 6.87, 7.3], [3.31, 5.37, 8.12], [-7.62, 10.69, 8.54], [2.57, 7.21, 8.55], [-8.89, 9.0, 8.86], [0.77, 4.56, 8.98], [-6.33, 8.93, 8.99], [1.26, 6.86, 10.36], [-6.91, 11.28, 10.41], [3.81, 6.76, 10.52], [0.03, 1.26, 10.67], [-0.02, 5.09, 10.82], [0.71, 3.1, 11.27], [-6.92, 8.9, 11.72], [2.55, 6.93, 12.24], [-7.62, 10.71, 12.36], [1.27, 5.25, 12.49], [-9.46, 8.01, 12.58], [-6.36, 12.42, 12.62], [1.27, 3.08, 14.03], [-6.92, 7.49, 14.06], [-6.36, 10.25, 14.16], [0.01, 4.8, 14.29], [0.01, 1.26, 14.41], [0.71, 6.6, 14.92], [3.25, 5.1, 15.38], [-7.62, 10.44, 15.89], [2.55, 6.9, 16.01], [-8.9, 8.76, 16.14], [0.71, 4.2, 16.23], [-6.36, 8.62, 16.27], [1.27, 6.58, 17.68], [-6.92, 11.0, 17.72], [3.81, 6.45, 17.81], [0.01, 0.99, 17.94], [0.01, 4.77, 18.06], [0.71, 2.8, 18.58], [-6.84, 8.6, 19.16], [2.52, 6.64, 19.48], [-7.64, 10.41, 19.63], [1.26, 4.98, 19.75], [-9.37, 7.79, 19.9], [-6.39, 12.08, 20.01], [1.36, 2.91, 21.32], [3.33, 7.3, 21.26], [-6.3, 9.89, 21.77], [0.01, 4.53, 21.63], [0.18, 1.11, 21.76], [0.9, 6.26, 22.27], [3.33, 4.87, 23.09], [-7.72, 10.22, 23.33], [2.76, 6.86, 23.02], [-8.5, 8.33, 23.16], [0.6, 3.48, 23.61], [-6.3, 7.16, 24.0], [-3.87, 3.36, 6.76], [3.44, 7.77, 6.79], [-1.23, 3.26, 6.96], [-5.05, 4.95, 7.2], [-0.07, 8.89, 7.24], [-4.23, 6.87, 7.3], [-1.77, 5.37, 8.12], [-2.53, 3.38, 8.54], [-2.52, 7.21, 8.55], [1.28, 9.0, 8.86], [-4.31, 4.56, 8.98], [-1.24, 1.62, 8.99], [-3.82, 6.86, 10.36], [-1.82, 3.97, 10.41], [-1.27, 6.76, 10.52], [0.03, 8.57, 10.67], [-5.1, 5.09, 10.82], [0.71, 10.41, 11.27], [-1.83, 1.59, 11.72], [-2.53, 6.93, 12.24], [-2.53, 3.4, 12.36], [-3.81, 5.25, 12.49], [0.71, 8.01, 12.58], [-1.27, 5.11, 12.62], [-3.81, 3.08, 14.03], [3.25, 7.49, 14.06], [-1.27, 2.94, 14.16], [-5.08, 4.8, 14.29], [0.01, 8.57, 14.41], [-4.38, 6.6, 14.92], [-1.83, 5.1, 15.38], [-2.53, 3.13, 15.89], [-2.53, 6.9, 16.01], [1.27, 8.76, 16.14], [-4.38, 4.2, 16.23], [-1.27, 1.31, 16.27], [-3.81, 6.58, 17.68], [-1.83, 3.69, 17.72], [-1.27, 6.45, 17.81], [0.01, 8.3, 17.94], [-5.08, 4.77, 18.06], [0.71, 10.11, 18.58], [3.24, 8.61, 18.99], [-2.52, 6.62, 19.55], [-2.52, 3.11, 19.65], [-3.79, 4.94, 19.74], [0.74, 7.76, 19.93], [-1.25, 4.82, 19.93], [-3.77, 2.93, 21.51], [-1.75, 7.12, 21.38], [-1.22, 2.68, 21.39], [-5.12, 4.5, 21.52], [0.02, 8.23, 21.81], [-4.25, 6.18, 22.19], [-1.62, 4.89, 22.76], [-2.44, 2.88, 23.2], [-2.63, 6.62, 23.32], [1.43, 8.46, 23.32], [-3.57, 4.16, 24.15], [-1.08, 1.16, 23.62], [-2.58, 12.62, 41.23], [-5.79, 11.62, 41.24], [-8.38, 7.91, 40.8], [1.2, 3.37, 40.8], [-8.32, 7.99, 38.18], [-3.03, 11.91, 38.06], [-5.53, 8.31, 38.05], [-6.18, 11.01, 37.83], [-5.57, 8.21, 35.29], [-8.76, 7.34, 35.07], [-6.21, 11.0, 35.07], [3.32, 6.48, 34.85], [-6.19, 10.97, 32.24], [-5.99, 7.67, 32.02], [-3.44, 11.32, 32.02], [-9.17, 6.8, 31.8], [-3.53, 11.33, 29.31], [-6.71, 10.38, 29.04], [-9.16, 6.78, 28.94], [0.35, 2.09, 28.65], [-9.05, 6.71, 25.99], [-4.01, 10.73, 26.12], [-6.22, 7.04, 26.1], [-7.16, 9.86, 25.79], [4.2, 7.75, 41.23], [0.99, 6.74, 41.24], [-1.6, 3.04, 40.8], [-2.19, 5.81, 40.8], [-1.54, 3.12, 38.18], [3.75, 7.03, 38.06], [1.25, 3.44, 38.05], [0.6, 6.14, 37.83], [1.21, 3.34, 35.29], [-1.98, 2.47, 35.07], [0.57, 6.12, 35.07], [-0.07, 8.92, 34.85], [0.59, 6.1, 32.24], [0.79, 2.8, 32.02], [3.34, 6.45, 32.02], [-2.39, 1.93, 31.8], [3.32, 6.42, 29.3], [0.07, 5.46, 29.06], [-2.37, 1.85, 29.04], [-3.11, 4.53, 28.98], [-2.44, 1.78, 26.32], [2.76, 5.74, 26.27], [0.15, 2.19, 25.64], [-0.51, 4.85, 26.02], [0.81, 10.19, 41.23], [-2.4, 9.18, 41.24], [-4.99, 5.47, 40.8], [-5.58, 8.24, 40.8], [-4.93, 5.55, 38.18], [0.36, 9.47, 38.06], [-2.14, 5.87, 38.05], [-2.79, 8.58, 37.83], [-2.18, 5.77, 35.29], [-5.37, 4.91, 35.07], [-2.82, 8.56, 35.07], [-3.46, 11.35, 34.85], [-2.8, 8.53, 32.24], [-2.6, 5.23, 32.02], [-0.05, 8.89, 32.02], [-5.78, 4.37, 31.8], [-0.08, 8.85, 29.31], [-3.19, 7.93, 29.03], [-5.85, 4.29, 29.06], [-6.42, 7.08, 28.88], [-5.97, 4.32, 26.4], [-0.36, 8.28, 26.02], [-3.16, 4.49, 26.25], [-3.45, 7.15, 25.88]], "relaxed_positions_A": [[-3.87, 10.67, 6.76], [-1.64, 7.77, 6.79], [-1.23, 10.57, 6.96], [-5.05, 12.26, 7.2], [-5.15, 8.89, 7.24], [-9.32, 6.87, 7.3], [-6.86, 5.37, 8.12], [-2.53, 10.69, 8.54], [-7.6, 7.21, 8.55], [-3.81, 9.0, 8.86], [-4.31, 11.87, 8.98], [-1.24, 8.93, 8.99], [-8.91, 6.86, 10.36], [-1.82, 11.28, 10.41], [-6.36, 6.76, 10.52], [-5.06, 8.57, 10.67], [-5.1, 12.4, 10.82], [-4.37, 10.41, 11.27], [-1.83, 8.9, 11.72], [-7.62, 6.93, 12.24], [-2.53, 10.71, 12.36], [-3.81, 12.56, 12.49], [-4.38, 8.01, 12.58], [-6.36, 5.11, 12.62], [-3.81, 10.39, 14.03], [-1.83, 7.49, 14.06], [-1.27, 10.25, 14.16], [-5.08, 12.11, 14.29], [-5.08, 8.57, 14.41], [-4.38, 13.91, 14.92], [-6.92, 5.1, 15.38], [-2.53, 10.44, 15.89], [-7.62, 6.9, 16.01], [-3.81, 8.76, 16.14], [-4.38, 11.51, 16.23], [-1.27, 8.62, 16.27], [-8.9, 6.58, 17.68], [-1.83, 11.0, 17.72], [-6.36, 6.45, 17.81], [-5.08, 8.3, 17.94], [-5.08, 12.08, 18.06], [-4.38, 10.11, 18.58], [-1.87, 8.58, 18.98], [-7.65, 6.62, 19.52], [-2.54, 10.39, 19.6], [-3.83, 12.28, 19.78], [-4.41, 7.68, 19.96], [-6.35, 4.8, 19.9], [-3.78, 10.15, 21.26], [-6.97, 6.89, 21.43], [-1.21, 9.9, 21.29], [-5.09, 11.75, 21.72], [-5.25, 8.04, 21.81], [-4.56, 13.65, 22.18], [-1.48, 11.89, 22.93], [-2.55, 10.02, 22.9], [-7.88, 6.25, 23.34], [-3.84, 8.44, 23.18], [-3.91, 11.5, 23.46], [-1.32, 8.37, 23.51], [1.22, 3.36, 6.76], [-6.73, 7.77, 6.79], [-6.32, 10.57, 6.96], [0.04, 4.95, 7.2], [-0.07, 1.58, 7.24], [0.86, 6.87, 7.3], [3.31, 5.37, 8.12], [-7.62, 10.69, 8.54], [2.57, 7.21, 8.55], [-8.89, 9.0, 8.86], [0.77, 4.56, 8.98], [-6.33, 8.93, 8.99], [1.26, 6.86, 10.36], [-6.91, 11.28, 10.41], [3.81, 6.76, 10.52], [0.03, 1.26, 10.67], [-0.02, 5.09, 10.82], [0.71, 3.1, 11.27], [-6.92, 8.9, 11.72], [2.55, 6.93, 12.24], [-7.62, 10.71, 12.36], [1.27, 5.25, 12.49], [-9.46, 8.01, 12.58], [-6.36, 12.42, 12.62], [1.27, 3.08, 14.03], [-6.92, 7.49, 14.06], [-6.36, 10.25, 14.16], [0.01, 4.8, 14.29], [0.01, 1.26, 14.41], [0.71, 6.6, 14.92], [3.25, 5.1, 15.38], [-7.62, 10.44, 15.89], [2.55, 6.9, 16.01], [-8.9, 8.76, 16.14], [0.71, 4.2, 16.23], [-6.36, 8.62, 16.27], [1.27, 6.58, 17.68], [-6.92, 11.0, 17.72], [3.81, 6.45, 17.81], [0.01, 0.99, 17.94], [0.01, 4.77, 18.06], [0.71, 2.8, 18.58], [-6.85, 8.6, 19.13], [2.52, 6.64, 19.5], [-7.63, 10.41, 19.64], [1.28, 4.98, 19.74], [-9.4, 7.78, 19.89], [-6.37, 12.08, 20.0], [1.37, 2.87, 21.3], [3.35, 7.28, 21.28], [-6.29, 9.88, 21.77], [0.03, 4.52, 21.63], [0.18, 1.1, 21.77], [0.92, 6.27, 22.24], [3.34, 4.87, 23.07], [-7.69, 10.23, 23.32], [2.74, 6.86, 23.05], [-8.54, 8.35, 23.23], [0.63, 3.52, 23.56], [-6.25, 7.24, 23.88], [-3.87, 3.36, 6.76], [3.44, 7.77, 6.79], [-1.23, 3.26, 6.96], [-5.05, 4.95, 7.2], [-0.07, 8.89, 7.24], [-4.23, 6.87, 7.3], [-1.77, 5.37, 8.12], [-2.53, 3.38, 8.54], [-2.52, 7.21, 8.55], [1.28, 9.0, 8.86], [-4.31, 4.56, 8.98], [-1.24, 1.62, 8.99], [-3.82, 6.86, 10.36], [-1.82, 3.97, 10.41], [-1.27, 6.76, 10.52], [0.03, 8.57, 10.67], [-5.1, 5.09, 10.82], [0.71, 10.41, 11.27], [-1.83, 1.59, 11.72], [-2.53, 6.93, 12.24], [-2.53, 3.4, 12.36], [-3.81, 5.25, 12.49], [0.71, 8.01, 12.58], [-1.27, 5.11, 12.62], [-3.81, 3.08, 14.03], [3.25, 7.49, 14.06], [-1.27, 2.94, 14.16], [-5.08, 4.8, 14.29], [0.01, 8.57, 14.41], [-4.38, 6.6, 14.92], [-1.83, 5.1, 15.38], [-2.53, 3.13, 15.89], [-2.53, 6.9, 16.01], [1.27, 8.76, 16.14], [-4.38, 4.2, 16.23], [-1.27, 1.31, 16.27], [-3.81, 6.58, 17.68], [-1.83, 3.69, 17.72], [-1.27, 6.45, 17.81], [0.01, 8.3, 17.94], [-5.08, 4.77, 18.06], [0.71, 10.11, 18.58], [3.24, 8.61, 18.98], [-2.53, 6.63, 19.57], [-2.52, 3.11, 19.67], [-3.79, 4.94, 19.72], [0.74, 7.77, 19.92], [-1.25, 4.81, 19.92], [-3.77, 2.94, 21.5], [-1.74, 7.12, 21.37], [-1.22, 2.67, 21.39], [-5.13, 4.5, 21.53], [0.02, 8.23, 21.82], [-4.22, 6.16, 22.17], [-1.6, 4.89, 22.73], [-2.45, 2.9, 23.19], [-2.62, 6.61, 23.33], [1.43, 8.47, 23.32], [-3.54, 4.23, 24.12], [-1.08, 1.14, 23.6], [-2.59, 12.55, 41.37], [-5.8, 11.54, 41.39], [-8.38, 7.84, 40.95], [1.19, 3.3, 40.94], [-8.33, 7.92, 38.32], [-3.04, 11.83, 38.21], [-5.54, 8.24, 38.2], [-6.19, 10.94, 37.98], [-5.58, 8.14, 35.44], [-8.76, 7.27, 35.22], [-6.22, 10.92, 35.22], [3.31, 6.41, 35.0], [-6.2, 10.9, 32.39], [-6.0, 7.6, 32.17], [-3.45, 11.25, 32.17], [-9.18, 6.73, 31.95], [-3.54, 11.26, 29.36], [-6.69, 10.35, 29.14], [-9.13, 6.73, 29.09], [0.4, 2.08, 28.68], [-8.97, 6.65, 25.92], [-3.94, 10.71, 26.17], [-6.14, 7.12, 26.1], [-7.08, 9.9, 25.77], [4.2, 7.68, 41.37], [0.98, 6.67, 41.39], [-1.6, 2.96, 40.95], [-2.2, 5.73, 40.94], [-1.55, 3.04, 38.32], [3.74, 6.96, 38.21], [1.24, 3.36, 38.2], [0.59, 6.07, 37.98], [1.2, 3.26, 35.44], [-1.98, 2.4, 35.22], [0.56, 6.05, 35.22], [-0.08, 8.84, 35.0], [0.58, 6.02, 32.39], [0.79, 2.72, 32.17], [3.33, 6.38, 32.17], [-2.4, 1.86, 31.95], [3.33, 6.35, 29.35], [0.12, 5.43, 29.14], [-2.35, 1.82, 29.14], [-3.04, 4.54, 29.09], [-2.42, 1.77, 26.31], [2.85, 5.73, 26.3], [0.22, 2.13, 25.61], [-0.4, 4.89, 26.0], [0.8, 10.11, 41.37], [-2.41, 9.1, 41.39], [-4.99, 5.4, 40.95], [-5.59, 8.17, 40.94], [-4.94, 5.48, 38.32], [0.35, 9.4, 38.21], [-2.15, 5.8, 38.2], [-2.8, 8.5, 37.98], [-2.19, 5.7, 35.44], [-5.37, 4.83, 35.22], [-2.83, 8.49, 35.22], [-3.47, 11.28, 35.0], [-2.81, 8.46, 32.39], [-2.6, 5.16, 32.17], [-0.06, 8.81, 32.17], [-5.79, 4.29, 31.95], [-0.07, 8.8, 29.35], [-3.17, 7.9, 29.14], [-5.82, 4.25, 29.15], [-6.36, 7.09, 28.95], [-5.93, 4.34, 26.4], [-0.34, 8.28, 26.05], [-3.08, 4.51, 26.31], [-3.36, 7.22, 25.88]], "largest_force_eV_per_A": 0.07}, "run_times": ["structure search with the learned potential PET-MAD and D3 (252 atoms): 656 s on 16 vCPUs (AMD EPYC).", "r²SCAN+rVV10 potentials and edges of a bulk crystal in our DFT code, 2 runs (4 to 12 atoms): 8 to 11 s each on 16 vCPUs (AMD EPYC, Intel Xeon).", "HSE06 band edges of a bulk crystal in our DFT code (12 atoms): 8 s on 16 vCPUs (AMD EPYC).", "HSE06 band edges of a bulk crystal in our DFT code (4 atoms): 29 s on 16 vCPUs (AMD EPYC).", "r²SCAN+rVV10 relaxation of a slab in our DFT code, 5 runs (72 to 252 atoms): 97 to 1,110 s each on 16 vCPUs (AMD EPYC, Intel Xeon).", "r²SCAN+rVV10 single point of a slab in our DFT code, 4 runs (72 to 252 atoms): 68 to 664 s each on 16 vCPUs (AMD EPYC, Intel Xeon).", "r²SCAN+rVV10 single point of a slab in our DFT code (252 atoms): 580 s on 60 vCPUs (Intel Xeon)."]}